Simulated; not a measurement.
{"formula": "Fr2RbLuF6", "space_group": "Fm-3m", "property": "effective masses", "method": {"name": "r²SCAN without spin–orbit coupling or phonons, as the bare bands' conductivity masses, averaged over each edge's carriers at 300 K", "program": "The DFT code and BoltzTraP2 26.3.1"}, "notes": ["The distance to the next band is the least at one k-point, among the states within 0.1 eV of the edge.", "Spin–orbit coupling on its heavy atoms can change the masses markedly.", "r²SCAN puts lutetium's filled 4f level too high, so it may form the valence top here or mix into it, where a real crystal's doesn't.", "Values are capped at 50 mₑ. A heavier mass is only rough, and the interpolation's noise can make it far too light.", "The remaining notes are on the crystal's structure and ground state.", "Nearly all the compounds of Fr from which the hull is built are copies of like elements' compounds, so a missing competing phase is likelier than usual.", "r²SCAN puts Lu's filled 4f levels above fluorine's 2p band, so a fluoride's gap can be too narrow in r²SCAN. In our tests two Lu fluorides' gaps lay 1.2 to 1.3 eV under those with Y in place of Lu, against 0.2 to 0.3 in HSE06.", "The gap of a halide in r²SCAN is typically 25 to 35% too narrow, by our tests.", "With spin–orbit coupling a gap in r²SCAN is usually too narrow, so it needn't be nearer the real one than the gap without."], "caution": "Some of these results are doubtful; see the notes after them.", "values": {"electron_mass_mₑ": 0.42, "electron_density_of_states_mass_mₑ": 0.42, "effective_density_of_conduction_states_at_300_K_per_cm3": 6.7e+18, "conduction_bottom_at": "Γ", "distance_to_the_next_conduction_band_eV": 1.74, "hole_mass_mₑ": 31, "hole_density_of_states_mass_mₑ": "over 50", "valence_top_at": "Γ", "distance_to_the_next_valence_band_eV": 0.0}, "structure": {"cell": {"a": 9.632}, "sites": [["Fr", "8c", 0.25, 0.25, 0.25], ["Rb", "4a", 0, 0, 0], ["Lu", "4b", 0.5, 0.5, 0.5], ["F", "24e", 0.2789, 0, 0]], "relaxed_in": "r²SCAN", "starting_structure": "a guess, made by putting other elements into another crystal's structure, with its cell estimated from like compounds, by learned potentials and a fit to DFT's volumes"}, "ground_state": {"method": "r²SCAN", "program": "dft", "energy_above_hull_meV_per_atom": 0, "magnetic_order": "none"}, "notes_on_the_results": {"notes": ["Holes, whose edge lies at Γ: 31.1 mₑ in all directions. Their density-of-states mass, with all bands and valleys, is 57 mₑ. Three bands meet at the edge, to within 5 meV."], "on_the_method": {"known_error": "We have no test on bands as narrow as its holes', whose masses depend strongly on the functional, and whose real carriers often hop as small polarons, while in our tests the electrons' masses of 12 semiconductors were 8% off HSE06's."}}, "run_times": {"this_property": ["r²SCAN single point with band energies, 5 runs (10 atoms, 4×4×4 k-mesh): from 11 s (bands at 1 k-point) to 31 s (bands at 81 k-points) on 4 vCPUs (Intel Xeon), summing to 95 s.", "r²SCAN single point with band energies, 2 runs (10 atoms, 4×4×4 k-mesh, bands at 320 k-points): 22 to 32 s each on 16 vCPUs (Intel Xeon).", "BoltzTraP2, band interpolation and Boltzmann transport (10 atoms, 8 bands, 103 irreducible k-points): 6 s on 4 vCPUs (AMD EPYC).", "Together these used 21 vCPU-minutes."]}}